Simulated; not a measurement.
{"material": "A monolayer of GeSe, of SnS's type, with added electrons or holes", "series": ["A monolayer of GeSe, of SnS's type: the density of added electrons changes"], "method": "Plane-wave PAW DFT in VASP, for free-standing layers, in r²SCAN+rVV10, PBEsol, PBEsol with spin–orbit coupling and LDA at 600 eV and 20×20 k-points. Each method's structures were relaxed with no field or carriers, and their atoms are held, so only the electrons respond. Electrons are added, or for a negative density taken away, with Fermi–Dirac fillings at 300 K and a truncated Coulomb interaction. So their field is the same on both sides, as between two distant, equal gates. A point is null where that field would pull the electrons out into the vacuum. Energies are the electrons' free energies. There is no magnetism, and spin–orbit coupling only where it's named, though it can decide which valleys the carriers fill. VASP's BRMIX warning comes at the first mixing, since the runs start from neutral atoms. At −10, −3, −1, +1 and +3×10¹³ electrons/cm² the carriers can fill light pockets, so the values are from 38×38 k-points. The band edge there is interpolated between those points. Each layer's type of structure is assumed, and it may never have been made in that form. The FFT grids are set by hand, so that compared runs share them, and VASP warns wherever one is under its accurate size.", "definitions": "The layer has two puckered planes, in a rectangular cell of 4 atoms. Its polar shift is the metals' along x (armchair), against the chalcogens that they face across the layer. The top of the reversal is the highest point of the path by which every cell reverses at once, with the lattice held and with no field or carriers. The opposite polarity is the polar form's mirror image, with the same values. Each list runs over the stated points.", "known_errors": ["The response to carriers wasn't checked against measurements in these layers.", "With the atoms held, the lattice's own response is missing."], "added_electrons_1e13_per_cm2": [-10, -3, -1, 0, 1, 3], "polar form": {"Fermi_level_over_the_carriers'_band_edge_meV": {"r²SCAN+rVV10": [-256.0, -109.0, -30.0, null, 24.0, 49.0], "PBEsol": [-451.0, -227.0, -84.0, null, 36.0, 105.0], "PBEsol with spin–orbit coupling": [-455.0, -233.0, -90.0, null, 57.0, 128.0], "LDA": [-470.0, -242.0, -90.0, null, 39.0, 107.0]}}, "energies_meV_per_cell": {"the top of the reversal over the polar form": {"r²SCAN+rVV10": [341.78, 376.63, 386.69, 391.76, 374.44, 341.36], "PBEsol": [22.94, 23.19, 22.84, 22.8, 18.92, 11.67], "LDA": [19.5, 19.82, 19.61, 19.46, 15.97, 9.41]}}, "r²SCAN+rVV10_structure_of_the_polar_form": {"cell_A": [[4.6158, 0.0, 0.0], [0.0, 3.7723, 0.0], [0.0, 0.0, 17.0]], "fractional_positions": {"Ge": "0.1080 0.0000 0.5760; 0.6080 0.5000 0.4240", "Se": "0.4829 0.5000 0.5686; 0.9829 0.0000 0.4314"}}, "run_times": ["r²SCAN+rVV10 relaxation in VASP (4 atoms): 1,174 s on 32 vCPUs (Intel Xeon).", "r²SCAN+rVV10 relaxation in VASP, 6 runs (4 atoms): 215 to 944 s each on 16 vCPUs (AMD EPYC, Intel Xeon).", "r²SCAN+rVV10 elastic band in VASP, 2 runs (4 atoms): 1,206 to 1,896 s each on 32 vCPUs (AMD EPYC, Intel Xeon).", "r²SCAN+rVV10 single point with carriers in VASP, 22 runs (4 atoms): 143 to 1,283 s each on 32 vCPUs (AMD EPYC, Intel Xeon).", "PBEsol relaxation in VASP, 4 runs (4 atoms): 151 to 1,070 s each on 8 vCPUs (AMD EPYC).", "PBEsol relaxation in VASP, 2 runs (4 atoms): 402 to 745 s each on 16 vCPUs (AMD EPYC).", "PBEsol elastic band in VASP (4 atoms): 264 s on 32 vCPUs (AMD EPYC).", "PBEsol single point with carriers in VASP, 22 runs (4 atoms): 58 to 337 s each on 32 vCPUs (AMD EPYC, Intel Xeon).", "PBEsol single point with carriers and spin–orbit coupling in VASP, 11 runs (4 atoms): 441 to 3,114 s each on 32 vCPUs (AMD EPYC).", "LDA relaxation in VASP, 4 runs (4 atoms): 132 to 479 s each on 8 vCPUs (AMD EPYC).", "LDA relaxation in VASP, 2 runs (4 atoms): 381 to 389 s each on 16 vCPUs (AMD EPYC).", "LDA elastic band in VASP (4 atoms): 429 s on 32 vCPUs (AMD EPYC).", "LDA single point with carriers in VASP, 22 runs (4 atoms): 50 to 393 s each on 32 vCPUs (AMD EPYC, Intel Xeon)."]}